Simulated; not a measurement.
{"material": "Ia-3 Y₂O₃(110) on R3m InSe(0001)", "family": "junctions of semiconductors and insulators", "design": {"substrate": "InSe R3m", "film": "Y2O3", "fit": 1}, "method": "One abrupt interface between two stoichiometric slabs in vacuum, at 0 K, with the film strained to the substrate. Indices are on the axes of each space group's standard setting. Each crystal was relaxed beforehand in r²SCAN+rVV10 in VASP. The learned potential PET-MAD ranked its faces and endings, and with D3 chose the arrangement, and but for magnetic metals and some other magnets set the film's thinning and inner displacements and each slab's far face, which DFT holds as they are. r²SCAN+rVV10 in our DFT code (PAW, 480 eV, dipole correction) relaxed up to 6 Å on each side of the interface, and the same atoms of each slab alone, for up to three pairs of endings. The values are those of the pair with the highest work of separation less the cost of its two cuts, which is the potential's less what the bare slabs gain in DFT. Band edges are those of the unstrained bulk crystals in HSE06, plus any spin–orbit shift from r²SCAN in VASP, lined up by the atoms' potentials in each slab's middle, and followed to the interface along any field there.", "check_against_measurements": {"summary": "The valence offsets were compared with published measurements on 103 pairs, whatever face was measured, and the conduction offsets on 40, many of them derived from measured gaps. They were 0.91 and 0.93 eV off (root mean square). Half of the valence offsets were within 0.38 eV, but 19 missed by over 1 eV, and the worst by 3.9 eV. Sorted afterwards, those with a face that is said to be made neutral by a partly filled plane, or with a warning of a field, did no better than predicting no change, and those with a gap of over 6 eV were about 1.2 eV off. The work and the dipole are unchecked. About a fifth of the library was added after this comparison: most of its magnets, ordered alloys and semimetals, every crystal of over 24 atoms, and those with Pr, Nd or a noble gas.", "properties": {"valence offset": {"bar": "missed, with a mean error in a change of 0.92 eV, against a bar of 0.35 and 1.76 for predicting no change", "least_change_taken_as_resolved": "0.95 eV"}, "conduction offset": {"bar": "missed, with a mean error in a change of 0.70 eV, against a bar of 0.35 and 1.42 for predicting no change", "least_change_taken_as_resolved": "0.95 eV"}}}, "known_limit": "Our DFT code often warns that a k-mesh, which is shifted off Γ, lacks the crystal's symmetry. For 107 bulk crystals with that warning, the HSE06 gaps were within 0.1 eV of VASP's. Its effect on the slabs is untested.", "warnings": ["Only those faces of Y₂O₃ that have small cells were tried, so it may have one of lower energy.", "Nothing tests how far the two crystals would react in time, or whether this interface could be grown. Other faces, endings or oxygen contents can give very different values."], "substrate": {"formula": "InSe", "space_group": "R3m", "lattice_lengths_A": [4.022, 4.022, 25.297], "face": "(0001)", "cells_in_the_ending": 1, "outer_planes_before_relaxing": "Se, In at 1.3 Å", "on_the_relaxed_bare_face": "each element's outermost atom lies at a depth of 0.0 Å for Se and 1.3 Å for In", "hse06_gap_eV": 1.12, "r2scan_rvv10_gap_without_spin_orbit_coupling_eV": 0.8, "spin_orbit_coupling_included": true, "bare_ionisation_energy_eV": 5.68, "bare_electron_affinity_eV": 4.55}, "film": {"formula": "Y2O3", "space_group": "Ia-3", "lattice_lengths_A": [10.585, 10.585, 10.585], "face": "(110)", "cells_in_the_ending": 1, "outer_planes_before_relaxing": "Y₃O₃, YO₃ at 0.4 Å, YO₃ at 1.9 Å, Y₃O₂ at 2.2 Å", "on_the_relaxed_bare_face": "each element's outermost atom lies at a depth of 0.0 Å for O and 0.1 Å for Y", "note": "The lattice lengths are the unstrained crystal's, and the bare levels the strained film's.", "hse06_gap_eV": 5.68, "r2scan_rvv10_gap_without_spin_orbit_coupling_eV": 4.61, "spin_orbit_coupling_included": true, "bare_ionisation_energy_eV": 5.94, "bare_electron_affinity_eV": 0.26}, "fit": "2 cells of Y₂O₃(110) on 11 of InSe(0001), with [001] along [41-50], in 154.1 Å² and 332 atoms; the film is strained by +1.8% and −4.5% in the plane and +1.1% along its normal", "values": {"valence_offset_eV": -0.63, "conduction_offset_eV": 3.92, "work_of_separation_J_per_m2": 0.37, "shortest_distance_across_A": 2.83, "interface_dipole_eV": -0.37, "alignment": "straddling (type I), with the lower conduction edge in InSe and the higher valence edge in InSe"}, "standard_errors": {}, "definitions": {"valence_offset_eV": "The film's valence edge less the substrate's.", "conduction_offset_eV": "The film's conduction edge less the substrate's.", "work_of_separation_J_per_m2": "The energy to part the interface into two relaxed slabs, with the film still strained.", "shortest_distance_across_A": "The shortest distance between an atom of the substrate and one of the film.", "interface_dipole_eV": "How far joining raises the film's levels against the substrate's, from where a common vacuum level puts them."}, "search": ["the learned potential PET-MAD, with D3's dispersion, relaxed 32 placings of 2 pairs of endings, and has a work of separation of 0.51 J/m² for this one", "InSe ends, before relaxing and in one cell of its face, in Se, In at 1.3 Å", "Y₂O₃ ends, before relaxing and in one cell of its face, in Y₃O₃, YO₃ at 0.4 Å, YO₃ at 1.9 Å, Y₃O₂ at 2.2 Å"], "other_endings": ["in the same DFT with Y₂O₃ ending in YO₃, Y₃O₂ at 0.4 Å, O at 0.6 Å, Y₃O₃ at 2.1 Å, which ranks 0.03 J/m² behind: valence offset −0.72 eV, conduction offset +3.84 eV, dipole −0.27 eV and work of separation 0.35 J/m², with a bare ionisation energy of 6.12 eV for Y₂O₃ and O–Se nearest across (its joined cell's furthest atom, of O, moved 0.27 Å)"], "bonding": "shortest distance across 2.83 Å (O–Se, the film's atom first); contacts within 1.17 times their covalent radii and 0.7 Å of both atoms' shortest: Y–Se 3.9 per nm² at 3.03–3.47 Å", "structure": {"cell_A": [[-2.011, 10.449, 0.0], [-14.077, -3.483, 0.0], [0.0, 0.0, 56.0]], "symbols": "Se In In Se Se In In Se Se In In Se Se In In Se Se In In Se Se In In Se Se In In Se Se In In Se Se In In Se Se In In Se Se In In Se Se In In Se Se In In Se Se In In Se Se In In Se Se In In Se Se In In Se Se In In Se Se In In Se Se In In Se Se In In Se Se In In Se Se In In Se Se In In Se Se In In Se Se In In Se Se In In Se Se In In Se Se In In Se Se In In Se Se In In Se Se In In Se Se In In Se O Y O O Y Y O O Y O Y O O O Y Y O O O Y O Y O O Y Y O O Y O Y O O O Y Y O O O Y O Y O O Y Y O O Y O Y O O O Y Y O O O Y O Y O O Y Y O O Y O Y O O O Y Y O O O Y O Y O O Y Y O O Y O Y O O O Y Y O O O Y O Y O O Y Y O O Y O Y O O O Y Y O O O Y O Y O O Y Y O O Y O Y O O O Y Y O O O Y O Y O O Y Y O O Y O Y O O O Y Y O O O Y O Y O O Y Y O O Y O Y O O O Y Y O O O Y O Y O O Y Y O O Y O Y O O O Y Y O O O Y", "substrate_atoms": 132, "positions_from_the_learned_potential_A": [[-10.05, 3.49, 6.82], [-12.06, 2.33, 8.09], [-12.07, 2.32, 10.89], [-8.04, 0.0, 12.16], [-12.07, 2.32, 15.26], [-10.06, 1.16, 16.53], [-10.06, 1.16, 19.32], [-12.07, 2.32, 20.59], [-10.06, 1.16, 23.69], [-12.06, -0.01, 24.94], [-14.03, 3.53, 27.74], [-10.02, 1.12, 28.94], [-12.06, 6.97, 6.82], [-14.07, 5.81, 8.09], [-14.08, 5.81, 10.89], [-10.06, 3.48, 12.16], [-14.08, 5.81, 15.26], [-12.07, 4.64, 16.53], [-12.07, 4.64, 19.32], [-14.08, 5.81, 20.59], [-12.07, 4.64, 23.69], [-14.08, 3.49, 24.95], [-0.03, 0.06, 27.77], [-12.06, 4.59, 29.09], [-6.03, 3.49, 6.82], [-8.04, 2.33, 8.09], [-8.04, 2.32, 10.89], [-4.02, 0.0, 12.16], [-8.04, 2.32, 15.26], [-6.03, 1.16, 16.53], [-6.03, 1.16, 19.32], [-8.04, 2.32, 20.59], [-6.03, 1.16, 23.69], [-8.04, -0.01, 24.95], [-10.05, 3.5, 27.75], [-6.01, 1.18, 29.06], [-8.04, 6.97, 6.82], [-10.05, 5.81, 8.09], [-10.06, 5.81, 10.89], [-6.03, 3.48, 12.16], [-10.06, 5.81, 15.26], [-8.04, 4.64, 16.53], [-8.04, 4.64, 19.32], [-10.06, 5.81, 20.59], [-8.04, 4.64, 23.69], [-10.05, 3.49, 24.96], [-12.12, 6.89, 27.78], [-8.04, 4.6, 29.1], [-8.04, 0.01, 6.82], [-10.05, -1.15, 8.09], [-10.06, -1.16, 10.89], [-8.04, 6.97, 12.16], [-10.06, -1.16, 15.26], [-10.06, 8.13, 16.53], [-10.06, 8.13, 19.32], [-10.06, -1.16, 20.59], [-10.06, 8.13, 23.69], [-12.07, 6.97, 24.97], [-12.05, -0.11, 27.74], [-10.07, 8.08, 29.04], [-2.01, 3.49, 6.82], [-4.02, 2.33, 8.09], [-4.02, 2.32, 10.89], [-0.0, 0.0, 12.16], [-4.02, 2.32, 15.26], [-2.01, 1.16, 16.53], [-2.01, 1.16, 19.32], [-4.02, 2.32, 20.59], [-2.01, 1.16, 23.69], [-4.02, 0.01, 24.96], [-6.03, 3.48, 27.76], [-2.0, 1.19, 29.14], [-4.02, 6.97, 6.82], [-6.03, 5.81, 8.09], [-6.03, 5.81, 10.89], [-2.01, 3.48, 12.16], [-6.03, 5.81, 15.26], [-4.02, 4.64, 16.53], [-4.02, 4.64, 19.32], [-6.03, 5.81, 20.59], [-4.02, 4.64, 23.69], [-6.03, 3.49, 24.96], [-8.12, 6.84, 27.71], [-3.99, 4.64, 29.1], [-4.02, 0.01, 6.82], [-6.03, -1.15, 8.09], [-6.03, -1.16, 10.89], [-4.02, 6.97, 12.16], [-6.03, -1.16, 15.26], [-6.03, 8.13, 16.53], [-6.03, 8.13, 19.32], [-6.03, -1.16, 20.59], [-6.03, 8.13, 23.69], [-8.05, 6.96, 24.93], [-7.95, -0.02, 27.75], [-6.09, 8.12, 28.82], [-12.06, 0.01, 6.82], [-14.07, -1.15, 8.09], [-14.08, -1.16, 10.89], [-12.07, 6.97, 12.16], [-14.08, -1.16, 15.26], [-12.07, -2.32, 16.53], [-12.07, -2.32, 19.32], [-14.08, -1.16, 20.59], [-12.07, -2.32, 23.69], [-14.08, -3.47, 24.97], [-2.04, 3.43, 27.75], [-12.07, -2.38, 29.13], [-14.07, 3.49, 6.82], [-2.01, 5.81, 8.09], [-2.01, 5.81, 10.89], [-12.07, 0.0, 12.16], [-2.01, 5.81, 15.26], [-14.08, 1.16, 16.53], [-14.08, 1.16, 19.32], [-2.01, 5.81, 20.59], [-14.08, 1.16, 23.69], [-2.01, 3.48, 24.95], [-4.0, 6.89, 27.69], [-14.05, 1.18, 28.98], [-14.07, -3.48, 6.82], [-4.02, 9.29, 8.09], [-4.02, 9.29, 10.89], [-14.08, 3.48, 12.16], [-4.02, 9.29, 15.26], [-2.01, 8.13, 16.53], [-2.01, 8.13, 19.32], [-4.02, 9.29, 20.59], [-2.01, 8.13, 23.69], [-4.02, 6.96, 24.92], [-3.98, 0.12, 27.76], [-2.07, 8.14, 28.95], [-5.62, 1.47, 49.18], [-10.27, -0.93, 48.99], [-9.02, 0.86, 49.1], [-10.1, 5.34, 49.02], [-7.0, -0.15, 48.81], [-8.03, 5.06, 48.79], [-5.9, 4.59, 48.91], [-13.16, 2.21, 48.64], [-3.75, 0.58, 48.63], [-8.48, -1.91, 48.55], [-5.96, 2.82, 47.47], [-8.08, 6.51, 47.24], [-10.83, -0.07, 47.12], [-8.09, 3.62, 47.19], [-9.23, 1.64, 47.03], [-2.24, 3.38, 47.15], [-11.02, 2.85, 46.88], [-7.1, 0.85, 46.85], [-4.0, 2.02, 46.92], [-12.64, 1.21, 46.79], [-2.5, 4.93, 45.49], [-7.79, 5.06, 45.4], [-5.77, 4.0, 45.43], [-5.19, -0.85, 45.18], [-3.51, 0.68, 45.14], [-10.54, -1.09, 45.12], [-9.87, 5.67, 45.13], [-9.27, 0.8, 44.87], [-7.26, -0.26, 44.87], [-12.57, -0.16, 44.8], [-2.42, 3.64, 43.52], [-11.05, 2.79, 43.41], [-7.95, 4.0, 43.43], [-4.02, 1.96, 43.37], [-5.82, 3.2, 43.27], [-12.81, 1.42, 43.24], [-6.92, 1.22, 43.16], [-4.22, 4.88, 43.12], [-6.96, -1.71, 43.07], [-9.05, 2.04, 43.0], [-6.61, 6.77, 41.69], [-11.36, 4.24, 41.61], [-1.9, 2.64, 41.59], [-9.18, 0.38, 41.48], [-8.02, 5.01, 41.36], [-7.02, -0.21, 41.36], [-4.87, -0.8, 41.25], [-6.1, 3.9, 41.14], [-4.69, 5.79, 41.11], [-9.44, 3.26, 41.04], [-13.04, 1.02, 39.73], [-7.08, 1.29, 39.66], [-3.79, 1.66, 39.61], [-7.12, -1.65, 39.57], [-2.19, 3.34, 39.45], [-9.27, 1.64, 39.49], [-3.99, 4.58, 39.36], [-8.1, 6.03, 39.3], [-11.03, 0.27, 39.32], [-5.59, 2.9, 39.21], [-9.54, 3.21, 37.91], [-6.8, -0.16, 37.86], [-12.81, 2.26, 37.85], [-6.19, 4.36, 37.62], [-10.54, -1.08, 37.58], [-3.5, 0.66, 37.58], [-8.86, 0.44, 37.54], [-2.23, 2.54, 37.31], [-8.25, 4.96, 37.3], [-5.51, 1.59, 37.25], [-9.46, 1.92, 35.94], [-4.01, 4.51, 35.86], [-6.96, -1.26, 35.9], [-11.08, 0.21, 35.83], [-12.86, 1.45, 35.72], [-5.78, 3.15, 35.65], [-7.93, 6.44, 35.61], [-11.27, 3.17, 35.52], [-7.96, 3.52, 35.52], [-2.0, 3.77, 35.44], [-5.63, 1.51, 34.1], [-10.4, -1.0, 34.06], [-8.98, 0.85, 34.08], [-10.15, 5.63, 33.88], [-7.04, -0.23, 33.79], [-7.99, 4.99, 33.69], [-5.85, 4.36, 33.67], [-13.15, 2.12, 33.61], [-3.67, 0.55, 33.42], [-8.46, -1.98, 33.46], [-6.09, 2.6, 32.21], [-8.13, 6.58, 32.05], [-10.92, -0.06, 32.16], [-8.17, 3.39, 32.26], [-9.29, 1.55, 31.98], [-2.27, 3.37, 32.04], [-11.14, 2.74, 31.81], [-7.22, 0.72, 31.83], [-4.01, 2.18, 31.78], [-12.62, 1.11, 31.79], [-13.67, 4.96, 49.18], [-4.23, 6.03, 48.99], [-2.99, 7.82, 49.1], [-2.05, 1.86, 49.02], [-15.04, 3.33, 48.81], [-14.06, -1.91, 48.79], [-11.93, -2.37, 48.91], [-7.13, 9.17, 48.64], [-11.79, 4.06, 48.63], [-2.45, 5.06, 48.55], [-14.0, 6.3, 47.47], [-14.11, -0.46, 47.24], [-4.79, 6.9, 47.12], [-0.04, 0.13, 47.19], [-3.19, 8.61, 47.03], [-10.29, 6.86, 47.15], [-2.98, -0.63, 46.88], [-15.14, 4.33, 46.85], [-12.04, 5.5, 46.92], [-6.61, 8.18, 46.79], [-8.53, -2.03, 45.49], [-13.82, -1.9, 45.4], [-13.82, 7.48, 45.43], [-13.23, 2.63, 45.18], [-11.56, 4.16, 45.14], [-4.5, 5.88, 45.12], [-1.82, 2.18, 45.13], [-3.24, 7.77, 44.87], [-15.3, 3.23, 44.87], [-6.54, 6.81, 44.8], [-10.46, 7.12, 43.52], [-3.01, -0.7, 43.41], [-13.98, -2.97, 43.43], [-12.06, 5.44, 43.37], [-13.86, 6.68, 43.27], [-6.78, 8.38, 43.24], [-14.97, 4.7, 43.16], [-10.25, -2.09, 43.12], [-15.0, 1.77, 43.07], [-3.01, 9.01, 43.0], [-12.64, -0.2, 41.69], [-3.32, 0.76, 41.61], [-9.95, 6.12, 41.59], [-3.14, 7.35, 41.48], [-14.06, -1.95, 41.36], [-15.07, 3.27, 41.36], [-12.91, 2.68, 41.25], [-14.14, 7.39, 41.14], [-10.72, -1.18, 41.11], [-1.4, -0.22, 41.04], [-7.0, 7.98, 39.73], [-15.13, 4.78, 39.66], [-11.83, 5.14, 39.61], [-1.08, 5.32, 39.57], [-10.23, 6.83, 39.45], [-3.24, 8.61, 39.49], [-10.02, -2.39, 39.36], [-14.14, -0.94, 39.3], [-5.0, 7.24, 39.32], [-13.64, 6.39, 39.21], [-1.49, -0.28, 37.91], [-14.84, 3.32, 37.86], [-6.78, 9.23, 37.85], [-12.22, -2.61, 37.62], [-4.51, 5.88, 37.58], [-11.55, 4.14, 37.58], [-2.83, 7.41, 37.54], [-10.28, 6.02, 37.31], [-14.28, -2.0, 37.3], [-13.55, 5.08, 37.25], [-3.43, 8.88, 35.93], [-10.04, -2.45, 35.86], [-15.0, 2.22, 35.9], [-5.04, 7.18, 35.81], [-6.83, 8.42, 35.71], [-13.83, 6.64, 35.66], [-13.97, -0.52, 35.61], [-3.23, -0.32, 35.53], [-14.0, -3.45, 35.52], [-10.04, 7.25, 35.45], [-13.64, 5.01, 34.12], [-4.34, 5.95, 34.04], [-2.92, 7.82, 34.06], [-2.15, 2.14, 33.87], [-15.06, 3.27, 33.8], [-14.04, -1.97, 33.69], [-11.9, -2.59, 33.7], [-7.12, 9.09, 33.6], [-11.7, 4.06, 33.42], [-2.42, 4.98, 33.44], [-14.1, 6.14, 32.22], [-14.22, -0.38, 32.09], [-4.79, 6.88, 32.1], [-2.11, 10.37, 32.24], [-3.17, 8.51, 31.96], [-10.25, 6.9, 32.04], [-5.04, 9.67, 31.83], [-15.14, 4.22, 31.85], [-12.01, 5.76, 31.8], [-6.5, 8.03, 31.8]], "relaxed_positions_A": [[-10.05, 3.49, 6.82], [-12.06, 2.33, 8.09], [-12.07, 2.32, 10.89], [-8.04, 0.0, 12.16], [-12.07, 2.32, 15.26], [-10.06, 1.16, 16.53], [-10.06, 1.16, 19.32], [-12.07, 2.32, 20.59], [-10.06, 1.16, 23.69], [-12.06, -0.01, 24.94], [-14.0, 3.53, 27.74], [-10.04, 1.13, 28.93], [-12.06, 6.97, 6.82], [-14.07, 5.81, 8.09], [-14.08, 5.81, 10.89], [-10.06, 3.48, 12.16], [-14.08, 5.81, 15.26], [-12.07, 4.64, 16.53], [-12.07, 4.64, 19.32], [-14.08, 5.81, 20.59], [-12.07, 4.64, 23.69], [-14.08, 3.49, 24.96], [-0.05, 0.05, 27.77], [-12.05, 4.6, 29.14], [-6.03, 3.49, 6.82], [-8.04, 2.33, 8.09], [-8.04, 2.32, 10.89], [-4.02, 0.0, 12.16], [-8.04, 2.32, 15.26], [-6.03, 1.16, 16.53], [-6.03, 1.16, 19.32], [-8.04, 2.32, 20.59], [-6.03, 1.16, 23.69], [-8.04, -0.01, 24.96], [-10.07, 3.52, 27.77], [-6.02, 1.16, 29.08], [-8.04, 6.97, 6.82], [-10.05, 5.81, 8.09], [-10.06, 5.81, 10.89], [-6.03, 3.48, 12.16], [-10.06, 5.81, 15.26], [-8.04, 4.64, 16.53], [-8.04, 4.64, 19.32], [-10.06, 5.81, 20.59], [-8.04, 4.64, 23.69], [-10.05, 3.49, 24.98], [-12.12, 6.87, 27.79], [-8.04, 4.61, 29.1], [-8.04, 0.01, 6.82], [-10.05, -1.15, 8.09], [-10.06, -1.16, 10.89], [-8.04, 6.97, 12.16], [-10.06, -1.16, 15.26], [-10.06, 8.13, 16.53], [-10.06, 8.13, 19.32], [-10.06, -1.16, 20.59], [-10.06, 8.13, 23.69], [-12.07, 6.96, 24.98], [-12.06, -0.09, 27.73], [-10.06, 8.09, 29.0], [-2.01, 3.49, 6.82], [-4.02, 2.33, 8.09], [-4.02, 2.32, 10.89], [0.0, 0.0, 12.16], [-4.02, 2.32, 15.26], [-2.01, 1.16, 16.53], [-2.01, 1.16, 19.32], [-4.02, 2.32, 20.59], [-2.01, 1.16, 23.69], [-4.01, 0.01, 24.97], [-6.05, 3.46, 27.77], [-2.01, 1.16, 29.16], [-4.02, 6.97, 6.82], [-6.03, 5.81, 8.09], [-6.03, 5.81, 10.89], [-2.01, 3.48, 12.16], [-6.03, 5.81, 15.26], [-4.02, 4.64, 16.53], [-4.02, 4.64, 19.32], [-6.03, 5.81, 20.59], [-4.02, 4.64, 23.69], [-6.03, 3.49, 24.97], [-8.1, 6.84, 27.71], [-4.01, 4.64, 29.06], [-4.02, 0.01, 6.82], [-6.03, -1.15, 8.09], [-6.03, -1.16, 10.89], [-4.02, 6.97, 12.16], [-6.03, -1.16, 15.26], [-6.03, 8.13, 16.53], [-6.03, 8.13, 19.32], [-6.03, -1.16, 20.59], [-6.03, 8.13, 23.69], [-8.05, 6.96, 24.94], [-7.97, -0.0, 27.75], [-6.07, 8.12, 28.8], [-12.06, 0.01, 6.82], [-14.07, -1.15, 8.09], [-14.08, -1.16, 10.89], [-12.07, 6.97, 12.16], [-14.08, -1.16, 15.26], [-12.07, -2.32, 16.53], [-12.07, -2.32, 19.32], [-14.08, -1.16, 20.59], [-12.07, -2.32, 23.69], [-14.08, -3.47, 24.98], [-2.05, 3.4, 27.75], [-12.08, -2.36, 29.09], [-14.07, 3.49, 6.82], [-2.01, 5.81, 8.09], [-2.01, 5.81, 10.89], [-12.07, 0.0, 12.16], [-2.01, 5.81, 15.26], [-14.08, 1.16, 16.53], [-14.08, 1.16, 19.32], [-2.01, 5.81, 20.59], [-14.08, 1.16, 23.69], [-2.01, 3.48, 24.96], [-3.99, 6.9, 27.69], [-14.08, 1.17, 28.95], [-14.07, -3.48, 6.82], [-4.02, 9.29, 8.09], [-4.02, 9.29, 10.89], [-14.08, 3.48, 12.16], [-4.02, 9.29, 15.26], [-2.01, 8.13, 16.53], [-2.01, 8.13, 19.32], [-4.02, 9.29, 20.59], [-2.01, 8.13, 23.69], [-4.02, 6.96, 24.93], [-4.0, 0.12, 27.77], [-2.04, 8.13, 28.94], [-5.62, 1.49, 49.16], [-10.26, -0.92, 48.97], [-9.02, 0.87, 49.08], [-10.09, 5.35, 49.0], [-6.99, -0.14, 48.78], [-8.02, 5.07, 48.76], [-5.89, 4.6, 48.89], [-13.16, 2.22, 48.62], [-3.74, 0.59, 48.61], [-8.48, -1.9, 48.53], [-5.95, 2.83, 47.45], [-8.07, 6.52, 47.22], [-10.82, -0.06, 47.1], [-8.08, 3.63, 47.17], [-9.22, 1.65, 47.01], [-2.24, 3.39, 47.13], [-11.01, 2.87, 46.86], [-7.1, 0.86, 46.82], [-3.99, 2.03, 46.9], [-12.64, 1.22, 46.76], [-2.49, 4.95, 45.47], [-7.78, 5.07, 45.37], [-5.77, 4.01, 45.41], [-5.18, -0.84, 45.15], [-3.51, 0.69, 45.12], [-10.53, -1.08, 45.1], [-9.86, 5.68, 45.1], [-9.27, 0.81, 44.85], [-7.25, -0.25, 44.85], [-12.56, -0.15, 44.78], [-2.41, 3.65, 43.5], [-11.05, 2.8, 43.39], [-7.94, 4.01, 43.41], [-4.01, 1.97, 43.34], [-5.81, 3.21, 43.25], [-12.81, 1.43, 43.22], [-6.92, 1.23, 43.14], [-4.21, 4.89, 43.09], [-6.95, -1.7, 43.04], [-9.04, 2.06, 42.97], [-6.6, 6.78, 41.66], [-11.35, 4.25, 41.59], [-1.9, 2.65, 41.56], [-9.17, 0.39, 41.45], [-8.02, 5.02, 41.34], [-7.02, -0.2, 41.34], [-4.86, -0.79, 41.23], [-6.1, 3.91, 41.12], [-4.68, 5.8, 41.09], [-9.44, 3.27, 41.02], [-13.03, 1.03, 39.71], [-7.08, 1.3, 39.64], [-3.78, 1.67, 39.59], [-7.11, -1.63, 39.55], [-2.18, 3.36, 39.43], [-9.27, 1.65, 39.46], [-3.98, 4.59, 39.34], [-8.1, 6.04, 39.27], [-11.02, 0.28, 39.3], [-5.59, 2.91, 39.18], [-9.53, 3.22, 37.89], [-6.79, -0.15, 37.83], [-12.81, 2.27, 37.82], [-6.18, 4.37, 37.6], [-10.53, -1.07, 37.56], [-3.5, 0.67, 37.56], [-8.86, 0.45, 37.51], [-2.23, 2.55, 37.29], [-8.25, 4.98, 37.28], [-5.51, 1.61, 37.22], [-9.46, 1.93, 35.93], [-4.01, 4.52, 35.82], [-6.95, -1.24, 35.86], [-11.07, 0.23, 35.8], [-12.85, 1.46, 35.71], [-5.78, 3.17, 35.65], [-7.93, 6.46, 35.57], [-11.26, 3.18, 35.48], [-7.96, 3.53, 35.48], [-1.99, 3.78, 35.43], [-5.62, 1.52, 34.07], [-10.39, -1.0, 34.05], [-8.96, 0.86, 34.06], [-10.17, 5.64, 33.84], [-7.04, -0.22, 33.78], [-7.99, 5.01, 33.68], [-5.85, 4.38, 33.65], [-13.14, 2.14, 33.59], [-3.67, 0.55, 33.4], [-8.46, -1.96, 33.44], [-6.09, 2.63, 32.22], [-8.14, 6.59, 32.01], [-10.92, -0.04, 32.14], [-8.17, 3.41, 32.23], [-9.28, 1.57, 32.0], [-2.27, 3.38, 32.04], [-11.16, 2.75, 31.73], [-7.22, 0.74, 31.78], [-4.02, 2.21, 31.7], [-12.62, 1.11, 31.78], [-13.66, 4.97, 49.16], [-4.23, 6.04, 48.97], [-2.98, 7.83, 49.08], [-2.05, 1.87, 49.0], [-15.04, 3.34, 48.78], [-14.05, -1.9, 48.76], [-11.92, -2.36, 48.89], [-7.12, 9.19, 48.62], [-11.79, 4.07, 48.61], [-2.44, 5.07, 48.53], [-14.0, 6.31, 47.45], [-14.11, -0.44, 47.22], [-4.79, 6.91, 47.1], [-0.04, 0.14, 47.17], [-3.19, 8.62, 47.01], [-10.28, 6.87, 47.13], [-2.97, -0.62, 46.86], [-15.14, 4.35, 46.82], [-12.04, 5.51, 46.9], [-6.6, 8.19, 46.76], [-8.52, -2.02, 45.47], [-13.82, -1.89, 45.37], [-13.81, 7.49, 45.41], [-13.23, 2.64, 45.15], [-11.55, 4.17, 45.12], [-4.5, 5.89, 45.1], [-1.82, 2.19, 45.1], [-3.23, 7.78, 44.85], [-15.29, 3.24, 44.85], [-6.53, 6.82, 44.78], [-10.45, 7.13, 43.5], [-3.01, -0.68, 43.39], [-13.98, -2.96, 43.41], [-12.06, 5.46, 43.34], [-13.86, 6.69, 43.25], [-6.77, 8.4, 43.22], [-14.96, 4.72, 43.14], [-10.25, -2.07, 43.09], [-15.0, 1.78, 43.04], [-3.01, 9.02, 42.97], [-12.64, -0.19, 41.66], [-3.31, 0.77, 41.59], [-9.94, 6.13, 41.56], [-3.14, 7.36, 41.45], [-14.05, -1.94, 41.34], [-15.06, 3.28, 41.34], [-12.91, 2.69, 41.23], [-14.14, 7.4, 41.12], [-10.72, -1.17, 41.09], [-1.39, -0.21, 41.02], [-7.0, 7.99, 39.71], [-15.12, 4.79, 39.64], [-11.83, 5.16, 39.59], [-1.08, 5.33, 39.55], [-10.23, 6.84, 39.43], [-3.23, 8.62, 39.46], [-10.01, -2.38, 39.34], [-14.13, -0.93, 39.27], [-4.99, 7.25, 39.3], [-13.63, 6.4, 39.18], [-1.49, -0.26, 37.89], [-14.83, 3.33, 37.83], [-6.78, 9.24, 37.82], [-12.21, -2.59, 37.6], [-4.5, 5.89, 37.56], [-11.54, 4.15, 37.56], [-2.82, 7.42, 37.51], [-10.27, 6.04, 37.29], [-14.28, -1.99, 37.28], [-13.55, 5.09, 37.22], [-3.43, 8.9, 35.93], [-10.04, -2.44, 35.83], [-15.0, 2.23, 35.86], [-5.03, 7.19, 35.78], [-6.82, 8.43, 35.7], [-13.83, 6.65, 35.66], [-13.96, -0.51, 35.56], [-3.22, -0.31, 35.48], [-14.0, -3.43, 35.47], [-10.04, 7.26, 35.44], [-13.63, 5.02, 34.09], [-4.34, 5.96, 34.04], [-2.91, 7.83, 34.05], [-2.15, 2.15, 33.84], [-15.06, 3.27, 33.8], [-14.04, -1.96, 33.67], [-11.9, -2.57, 33.68], [-7.11, 9.11, 33.57], [-11.7, 4.06, 33.4], [-2.41, 5.0, 33.43], [-14.1, 6.14, 32.23], [-14.23, -0.37, 32.03], [-4.79, 6.9, 32.09], [-2.1, 10.39, 32.19], [-3.17, 8.53, 31.98], [-10.26, 6.9, 32.04], [-5.05, 9.69, 31.77], [-15.15, 4.23, 31.81], [-12.03, 5.77, 31.72], [-6.5, 8.04, 31.8]], "largest_force_eV_per_A": 0.045}, "run_times": ["structure search with the learned potential PET-MAD and D3 (332 atoms): 613 s on 16 vCPUs (AMD EPYC).", "r²SCAN+rVV10 potentials and edges of a bulk crystal in our DFT code, 2 runs (4 to 40 atoms): 8 to 9 s each on 16 vCPUs (AMD EPYC, Intel Xeon).", "HSE06 band edges of a bulk crystal in our DFT code (4 atoms): 13 s on 16 vCPUs (AMD EPYC).", "HSE06 band edges of a bulk crystal in our DFT code (40 atoms): 12 s on 60 vCPUs (AMD EPYC).", "r²SCAN+rVV10 relaxation of a slab in our DFT code, 2 runs (332 atoms): 1,172 to 1,900 s each on 60 vCPUs (AMD EPYC, Intel Xeon).", "r²SCAN+rVV10 single point of a slab in our DFT code, 2 runs (332 atoms): 419 to 423 s each on 60 vCPUs (Intel Xeon).", "r²SCAN+rVV10 relaxation of a slab in our DFT code, 3 runs (132 to 200 atoms): 171 to 528 s each on 16 vCPUs (AMD EPYC).", "r²SCAN+rVV10 single point of a slab in our DFT code, 3 runs (132 to 200 atoms): 105 to 171 s each on 16 vCPUs (AMD EPYC, Intel Xeon)."]}